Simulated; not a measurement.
{"series": "Adsorption of SO2 on monoclinic HfO₂(-111)", "what_changes": "how the surface is ended", "about": "These values are gathered from the members' own records, and the series may have further members that aren't given here. A pair of members is compared in the methods that have both. The methods disagree on it if two put it in opposite orders, each by more than any stated margin, and it's otherwise too close to tell if one is within that margin. Signs are counted likewise. A percentage is null where the mean size is within the margin. Agreement between methods doesn't show that they're right.", "quantities": [{"quantity": "adsorption energy, in eV", "methods_and_checks": ["Plane-wave PAW DFT, with one adsorbate in a periodic slab's cell. A learned potential proposed the poses, r²SCAN+rVV10 relaxed the best, and the other functionals took its lowest structure, which they relaxed again on metals and left as it was elsewhere, so another form may be lower in them. Each value is for the lowest structure found in which the adsorbate stays whole, counted from the clean slab and the free adsorbate, and is negative for binding. A member that reacted in every start, or in effect in its lowest structure, is missing. Reactions weren't searched for and no barrier was calculated, so a member with no remark on a lower product may be only metastable too. Members can also differ in their cell, as each one's coverage shows, and unlike surfaces in their slab's thickness and in how fully they're ended."], "members": [{"member": "bare monoclinic HfO₂(-111)", "note": "0.8 per nm²; O bonded to the surface's Hf at 2.18 Å; its class is unchecked against measurements", "r²SCAN+rVV10": -2.47, "rev-vdW-DF2": -2.0, "RPBE-D3": -1.53, "HSE06-D3": -2.57, "ωB97M-V": -2.56}, {"member": "fluorinated monoclinic HfO₂(-111), with 18.3 F per nm²", "note": "0.8 per nm²; O bonded to the surface's Hf at 2.38 Å, with 1 Hf–F bond of the slab opened; counted from a metastable form of the clean slab; its class is unchecked against measurements", "r²SCAN+rVV10": -0.72, "rev-vdW-DF2": -0.5, "RPBE-D3": -0.25, "HSE06-D3": -0.7, "ωB97M-V": -0.73}, {"member": "hydroxylated monoclinic HfO₂(-111), with 2.3 terminal OH and 2.3 bridging OH per nm²", "note": "0.8 per nm²; O bonded to the surface's Hf at 2.25 Å; its class is unchecked against measurements", "r²SCAN+rVV10": -1.72, "rev-vdW-DF2": -1.29, "RPBE-D3": -0.87, "HSE06-D3": -1.79, "ωB97M-V": -1.75}], "agreement": {"margin": 0.05, "all methods": {"on_each_member's_sign": {"agree": 3, "disagree": 0}, "on_each_pair's_order": {"agree": 3, "disagree": 0}}, "rev-vdW-DF2 against r²SCAN+rVV10": {"on_each_member's_sign": {"agree": 3, "disagree": 0}, "on_each_pair's_order": {"agree": 3, "disagree": 0}, "mean_difference": 0.373, "mean_absolute_difference_as_percent_of_the_mean_size": 22.8, "mean_absolute_difference_in_changes_between_members_as_percent_of_their_mean_size": 14.3}, "RPBE-D3 against r²SCAN+rVV10": {"on_each_member's_sign": {"agree": 3, "disagree": 0}, "on_each_pair's_order": {"agree": 3, "disagree": 0}, "mean_difference": 0.753, "mean_absolute_difference_as_percent_of_the_mean_size": 46.0, "mean_absolute_difference_in_changes_between_members_as_percent_of_their_mean_size": 26.9}, "HSE06-D3 against r²SCAN+rVV10": {"on_each_member's_sign": {"agree": 3, "disagree": 0}, "on_each_pair's_order": {"agree": 3, "disagree": 0}, "mean_difference": -0.05, "mean_absolute_difference_as_percent_of_the_mean_size": 3.9, "mean_absolute_difference_in_changes_between_members_as_percent_of_their_mean_size": 6.9}, "ωB97M-V against r²SCAN+rVV10": {"on_each_member's_sign": {"agree": 3, "disagree": 0}, "on_each_pair's_order": {"agree": 3, "disagree": 0}, "mean_difference": -0.0433, "mean_absolute_difference_as_percent_of_the_mean_size": 2.6, "mean_absolute_difference_in_changes_between_members_as_percent_of_their_mean_size": 4.6}}}]}